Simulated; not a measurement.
{"series": "Guests on sites of N at the inversion domain boundary of the type IDB* on (1 0 -1 0) in wurtzite AlN", "what_changes": "the guest", "about": "These values are gathered from the members' own records, and the series may have further members that aren't given here. A pair of members is compared in the methods that have both. The methods disagree on it if two put it in opposite orders, each by more than any stated margin, and it's otherwise too close to tell if one is within that margin. Signs are counted likewise. A percentage is null where the mean size is within the margin. Agreement between methods doesn't show that they're right.", "quantities": [{"quantity": "the segregation energy on the site nearest the fault's middle, in eV", "methods_and_checks": ["Each energy is against a site far from the fault, and is negative where the fault binds the guest. r²SCAN relaxed a member in the DFT code, with plane waves and PAW, and any other functional is a single point on that structure, scaled to its own volume but for HSE06 and TASK. No segregation energy has been checked against a measurement."], "members": [{"member": "a vacancy of N, at a charge of +1", "r2SCAN": -0.218, "HSE06": -0.206, "PBEsol": -0.199}, {"member": "C on a site of N, at a charge of −1", "r2SCAN": 0.068, "HSE06": 0.074, "PBEsol": 0.061}, {"member": "O on a site of N, at a charge of +1", "r2SCAN": -0.133, "HSE06": -0.137, "PBEsol": -0.13}, {"member": "Si on a site of N, at a charge of −1", "r2SCAN": 0.028, "HSE06": 0.07, "PBEsol": 0.029}, {"member": "P on a site of N, neutral", "r2SCAN": 0.109, "HSE06": 0.126, "PBEsol": 0.082}, {"member": "S on a site of N, at a charge of +1", "r2SCAN": 0.075, "HSE06": 0.078, "PBEsol": 0.046}, {"member": "Ge on a site of N, at a charge of −1", "r2SCAN": 0.01, "HSE06": 0.048, "PBEsol": 0.012}, {"member": "As on a site of N, neutral", "r2SCAN": 0.11, "HSE06": 0.131, "PBEsol": 0.084}, {"member": "Se on a site of N, at a charge of +1", "r2SCAN": 0.109, "HSE06": 0.117, "PBEsol": 0.075}, {"member": "Sn on a site of N, at a charge of −1", "r2SCAN": 0.082, "HSE06": 0.125, "PBEsol": 0.103}, {"member": "Sb on a site of N, neutral", "r2SCAN": 0.177, "HSE06": 0.208, "PBEsol": 0.154}, {"member": "Te on a site of N, at a charge of +1", "r2SCAN": 0.178, "HSE06": 0.192, "PBEsol": 0.133}, {"member": "Bi on a site of N, neutral", "r2SCAN": 0.186, "HSE06": 0.216, "PBEsol": 0.17}], "agreement": {"margin": 0.01, "all methods": {"on_each_member's_sign": {"agree": 12, "disagree": 0, "too_close_to_tell": 1}, "on_each_pair's_order": {"agree": 65, "disagree": 3, "too_close_to_tell": 10}}, "HSE06 against r2SCAN": {"on_each_member's_sign": {"agree": 12, "disagree": 0, "too_close_to_tell": 1}, "on_each_pair's_order": {"agree": 65, "disagree": 0, "too_close_to_tell": 13}, "mean_difference": 0.0201, "mean_absolute_difference_as_percent_of_the_mean_size": 18.1, "mean_absolute_difference_in_changes_between_members_as_percent_of_their_mean_size": 14.3}, "PBEsol against r2SCAN": {"on_each_member's_sign": {"agree": 12, "disagree": 0, "too_close_to_tell": 1}, "on_each_pair's_order": {"agree": 67, "disagree": 3, "too_close_to_tell": 8}, "mean_difference": -0.0124, "mean_absolute_difference_as_percent_of_the_mean_size": 17.1, "mean_absolute_difference_in_changes_between_members_as_percent_of_their_mean_size": 18.9}}}, {"quantity": "the segregation energy on the next site, 1.8 Å from the fault's middle, in eV", "methods_and_checks": ["Each energy is against a site far from the fault, and is negative where the fault binds the guest. r²SCAN relaxed a member in the DFT code, with plane waves and PAW, and any other functional is a single point on that structure, scaled to its own volume but for HSE06 and TASK. No segregation energy has been checked against a measurement."], "members": [{"member": "a vacancy of N, at a charge of +1", "r2SCAN": 0.038, "HSE06": 0.046, "PBEsol": 0.025}, {"member": "C on a site of N, at a charge of −1", "r2SCAN": -0.036, "HSE06": -0.032, "PBEsol": -0.028}, {"member": "O on a site of N, at a charge of +1", "r2SCAN": 0.082, "HSE06": 0.08, "PBEsol": 0.072}, {"member": "Si on a site of N, at a charge of −1", "r2SCAN": 0.053, "HSE06": 0.056, "PBEsol": 0.062}, {"member": "P on a site of N, neutral", "r2SCAN": 0.14, "HSE06": 0.141, "PBEsol": 0.142}, {"member": "S on a site of N, at a charge of +1", "r2SCAN": 0.246, "HSE06": 0.244, "PBEsol": 0.238}, {"member": "Ge on a site of N, at a charge of −1", "r2SCAN": 0.05, "HSE06": 0.053, "PBEsol": 0.059}, {"member": "As on a site of N, neutral", "r2SCAN": 0.139, "HSE06": 0.141, "PBEsol": 0.142}, {"member": "Se on a site of N, at a charge of +1", "r2SCAN": 0.255, "HSE06": 0.254, "PBEsol": 0.25}, {"member": "Sn on a site of N, at a charge of −1", "r2SCAN": -0.018, "HSE06": -0.013, "PBEsol": -0.009}, {"member": "Sb on a site of N, neutral", "r2SCAN": 0.08, "HSE06": 0.084, "PBEsol": 0.085}, {"member": "Te on a site of N, at a charge of +1", "r2SCAN": 0.204, "HSE06": 0.208, "PBEsol": 0.204}, {"member": "Bi on a site of N, neutral", "r2SCAN": 0.038, "HSE06": 0.045, "PBEsol": 0.042}], "agreement": {"margin": 0.01, "all methods": {"on_each_member's_sign": {"agree": 12, "disagree": 0, "too_close_to_tell": 1}, "on_each_pair's_order": {"agree": 69, "disagree": 0, "too_close_to_tell": 9}}, "HSE06 against r2SCAN": {"on_each_member's_sign": {"agree": 13, "disagree": 0}, "on_each_pair's_order": {"agree": 70, "disagree": 0, "too_close_to_tell": 8}, "mean_difference": 0.00277, "mean_absolute_difference_as_percent_of_the_mean_size": 3.3, "mean_absolute_difference_in_changes_between_members_as_percent_of_their_mean_size": 3.4}, "PBEsol against r2SCAN": {"on_each_member's_sign": {"agree": 12, "disagree": 0, "too_close_to_tell": 1}, "on_each_pair's_order": {"agree": 72, "disagree": 0, "too_close_to_tell": 6}, "mean_difference": 0.001, "mean_absolute_difference_as_percent_of_the_mean_size": 6.2, "mean_absolute_difference_in_changes_between_members_as_percent_of_their_mean_size": 8.2}}}]}